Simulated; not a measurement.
{"series": "Local modes of Si_N in wurtzite GaN, by charge", "what_changes": "the charge", "about": "These values are gathered from the members' own records, and the series may have further members that aren't given here. A pair of members is compared in the methods that have both. The methods disagree on it if two put it in opposite orders, each by more than any stated margin, and it's otherwise too close to tell if one is within that margin. Signs are counted likewise. A percentage is null where the mean size is within the margin. Agreement between methods doesn't show that they're right.", "quantities": [{"quantity": "the harmonic wavenumber of the highest local vibrational mode of the defect's light atoms and their neighbours, in cm⁻¹", "methods_and_checks": ["Plane-wave PAW DFT in VASP, by finite displacements, in cells of 64 to 224 sites. Each method relaxes the defect itself, on one fixed lattice. A mode counts as local only outside the host's phonon bands, so a defect with none may still vibrate faster than one whose mode lies in a gap between them. Another method's value is for the mode that is highest in r²SCAN, though it may not be that method's own highest. It's r²SCAN's value times their ratio, which may be from a smaller cell or fewer k-points. A small v is a vacancy. For modes of heavier atoms, r²SCAN passed a check against 45 measured lines in semiconductors, with none in an oxide. It found no mode for one. Its harmonic values of the rest were 2.0% off on average and 9% at worst, and its changes between defects in one host were 8% off, with the right sign in 269 of the 270 that were over 3%. HSE06 was about 2% off, and PBEsol and RPBE 3 to 4% too low."], "members": [{"member": "-1", "note": "In r²SCAN it lies in the gap between the host's phonon bands, from 342 to 538 cm⁻¹. The light atom with the largest share is Si (66%), which is nearest to Ga at 2.19 Å and Ga at 2.19 Å.", "r²SCAN": 517.0, "HSE06": 516.0, "PBEsol": 501.0, "RPBE": 511.0}, {"member": "0", "note": "In r²SCAN it lies in the gap between the host's phonon bands, from 342 to 538 cm⁻¹. The light atom with the largest share is Si (69%), which is nearest to Ga at 2.21 Å and Ga at 2.22 Å.", "r²SCAN": 493.0, "HSE06": 509.0, "PBEsol": 479.0, "RPBE": 487.0}], "agreement": {"margin": 10.0, "all methods": {"on_each_member's_sign": {"agree": 2, "disagree": 0}, "on_each_pair's_order": {"agree": 0, "disagree": 0, "too_close_to_tell": 1}}, "HSE06 against r²SCAN": {"on_each_member's_sign": {"agree": 2, "disagree": 0}, "on_each_pair's_order": {"agree": 0, "disagree": 0, "too_close_to_tell": 1}, "mean_difference": 7.5, "mean_absolute_difference_as_percent_of_the_mean_size": 1.7, "mean_absolute_difference_in_changes_between_members_as_percent_of_their_mean_size": 70.8}, "PBEsol against r²SCAN": {"on_each_member's_sign": {"agree": 2, "disagree": 0}, "on_each_pair's_order": {"agree": 1, "disagree": 0}, "mean_difference": -15.0, "mean_absolute_difference_as_percent_of_the_mean_size": 3.0, "mean_absolute_difference_in_changes_between_members_as_percent_of_their_mean_size": 8.3}, "RPBE against r²SCAN": {"on_each_member's_sign": {"agree": 2, "disagree": 0}, "on_each_pair's_order": {"agree": 1, "disagree": 0}, "mean_difference": -6.0, "mean_absolute_difference_as_percent_of_the_mean_size": 1.2, "mean_absolute_difference_in_changes_between_members_as_percent_of_their_mean_size": 0.0}}}]}